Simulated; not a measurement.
{"formula": "Ti5ZnSn3", "space_group": "P6_3/mcm", "property": "a calculation that gave no result", "of": {"calculation": "a Mössbauer calculation", "settings": {"element": "Sn"}}, "method": {"name": "a Mössbauer calculation, for the crystal as relaxed in r²SCAN", "program": "dft"}, "notes": ["The remaining notes are on the crystal's structure and ground state.", "r²SCAN can give a metal moments that are too large, or that the real one lacks, and can choose the wrong order."], "caution": "The crystal's structure or ground state is in some doubt; see the notes after the results.", "structure": {"cell": {"a": 8.188, "c": 5.585}, "sites": [["Ti", "4d", "1/3", "2/3", 0], ["Ti", "6g", 0.2698, 0, 0.25], ["Zn", "2b", 0, 0, 0], ["Sn", "6g", 0.6169, 0, 0.25]], "relaxed_in": "r²SCAN", "starting_structure": "a guess, made by putting other elements into another crystal's structure, and relaxing or resizing it with learned potentials"}, "ground_state": {"method": "r²SCAN", "program": "dft", "energy_above_hull_meV_per_atom": 0, "magnetic_order": "antiferromagnetic", "kind_of_order_is_decided_in_this_method": false}, "notes_on_the_results": {"notes": ["The electrons settled in another state when they were calculated again.", "The remaining notes are on the crystal's structure and ground state.", "The magnetic order is undecided, since the lowest states are too close to rank with confidence."]}, "run_times": {"this_calculation": ["r²SCAN single point with electric field gradients, 2 runs (36 atoms, 108 k-points, spin-polarised): 4.1 to 8.3 min each on 16 vCPUs (Intel Xeon)."]}}